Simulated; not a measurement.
{"material": "P4/nmm LaCuOSe(100) on Cmcm CaPtO₃(010)", "family": "junctions of semiconductors and insulators", "design": {"substrate": "CaPtO3", "film": "LaCuOSe", "fit": 1}, "method": "One abrupt interface between two stoichiometric slabs in vacuum, at 0 K, with the film strained to the substrate. Indices are on the axes of each space group's standard setting. Each crystal was relaxed beforehand in r²SCAN+rVV10 in VASP. The learned potential PET-MAD ranked its faces and endings, and with D3 chose the arrangement, and but for magnetic metals and some other magnets set the film's thinning and inner displacements and each slab's far face, which DFT holds as they are. r²SCAN+rVV10 in our DFT code (PAW, 480 eV, dipole correction) relaxed up to 6 Å on each side of the interface, and the same atoms of each slab alone, for up to three pairs of endings. The values are those of the pair with the highest work of separation less the cost of its two cuts, which is the potential's less what the bare slabs gain in DFT. That pair's bare substrate is then looked up in a table, made once beforehand, of the slabs that this library's calculations relaxed for the same cut of that face. The lowest in the same cell and on the same k-mesh is taken, unless one on another mesh, or in a smaller cell that tiles this one, is clearly lower. Any with more paired anions is passed over. The table's slab is run as it stands, in this cell and on this k-mesh, and here it's 0.45 J/m² lower than the search's own. So the work of separation, the substrate's bare levels and the dipole are that slab's. The bare film is the search's own, and may not be its lowest. The field that carries the joined cell's band edges to the interface is still fitted with the search's own slab. Band edges are those of the unstrained bulk crystals in HSE06, plus any spin–orbit shift, lined up by the atoms' potentials in each slab's middle, and followed to the interface along any field there. The spin–orbit shifts of CaPtO₃ and LaCuOSe are from r²SCAN in VASP.", "check_against_measurements": {"summary": "The valence offsets were compared with published measurements on 103 pairs, whatever face was measured, and the conduction offsets on 40, many of them derived from measured gaps. They were 0.91 and 0.93 eV off (root mean square). Half of the valence offsets were within 0.38 eV, but 19 missed by over 1 eV, and the worst by 3.9 eV. Sorted afterwards, those with a face that is said to be made neutral by a partly filled plane, or with a warning of a field, did no better than predicting no change, and those with a gap of over 6 eV were about 1.2 eV off. The work and the dipole are unchecked. About a fifth of the library was added after this comparison: most of its magnets, ordered alloys and semimetals, every crystal of over 24 atoms, and those with Pr, Nd or a noble gas.", "properties": {"valence offset": {"bar": "missed, with a mean error in a change of 0.92 eV, against a bar of 0.35 and 1.76 for predicting no change", "least_change_taken_as_resolved": "0.95 eV"}, "conduction offset": {"bar": "missed, with a mean error in a change of 0.70 eV, against a bar of 0.35 and 1.42 for predicting no change", "least_change_taken_as_resolved": "0.95 eV"}}}, "known_limit": "Our DFT code often warns that a k-mesh, which is shifted off Γ, lacks the crystal's symmetry. For 107 bulk crystals with that warning, the HSE06 gaps were within 0.1 eV of VASP's. Its effect on the slabs is untested.", "warnings": ["Nothing tests how far the two crystals would react in time, or whether this interface could be grown. Other faces, endings or oxygen contents can give very different values."], "caution": "Some of these results are doubtful; see the notes after them.", "substrate": {"formula": "CaPtO3", "space_group": "Cmcm", "lattice_lengths_A": [3.142, 9.849, 7.357], "face": "(010)", "cells_in_the_ending": 1, "outer_planes_before_relaxing": "Ca, O₂ at 1.2 Å, O at 1.7 Å, Pt₂ at 2.5 Å (the cut goes through a plane of Ca₂, and leaves it partly filled, with Ca)", "on_the_relaxed_bare_face": "each element's outermost atom lies at a depth of 0.0 Å for Ca, 0.8 Å for O and 2.1 Å for Pt", "hse06_gap_eV": 3.1, "r2scan_rvv10_gap_without_spin_orbit_coupling_eV": 1.64, "spin_orbit_coupling_included": true, "bare_ionisation_energy_eV": 2.67, "bare_electron_affinity_eV": -0.43}, "film": {"formula": "LaCuOSe", "space_group": "P4/nmm", "lattice_lengths_A": [4.043, 4.043, 8.748], "face": "(100)", "cells_in_the_ending": 1, "outer_planes_before_relaxing": "LaCuOSe, LaCuOSe at 2.0 Å", "on_the_relaxed_bare_face": "each element's outermost atom lies at a depth of 0.0 Å for Se, 0.0 Å for O, 0.2 Å for La and 0.7 Å for Cu", "note": "The lattice lengths are the unstrained crystal's, and the bare levels the strained film's.", "hse06_gap_eV": 2.62, "r2scan_rvv10_gap_without_spin_orbit_coupling_eV": 1.82, "spin_orbit_coupling_included": true, "bare_ionisation_energy_eV": 4.32, "bare_electron_affinity_eV": 1.69}, "fit": "2 cells of LaCuOSe(100) on 3 of CaPtO₃(010), with [010] along [10-1], in 69.3 Å² and 222 atoms; the film is strained by +0.7% and −2.7% in the plane and +0.9% along its normal", "values": {"valence_offset_eV": 1.69, "conduction_offset_eV": 1.22, "work_of_separation_J_per_m2": 1.5, "shortest_distance_across_A": 2.23, "interface_dipole_eV": 3.34, "alignment": "staggered (type II), with the lower conduction edge in CaPtO₃ and the higher valence edge in LaCuOSe"}, "standard_errors": {"valence_offset_eV": 0.09, "conduction_offset_eV": 0.09, "interface_dipole_eV": 0.09}, "definitions": {"valence_offset_eV": "The film's valence edge less the substrate's.", "conduction_offset_eV": "The film's conduction edge less the substrate's.", "work_of_separation_J_per_m2": "The energy to part the interface into two relaxed slabs, with the film still strained.", "shortest_distance_across_A": "The shortest distance between an atom of the substrate and one of the film.", "interface_dipole_eV": "How far joining raises the film's levels against the substrate's, from where a common vacuum level puts them.", "standard_errors": "Rough allowances for tied endings, a field in a slab, charge in r²SCAN's bands or a semimetal's gap on the k-mesh. They aren't statistical, and leave out the method's own error."}, "search": ["the learned potential PET-MAD, with D3's dispersion, relaxed 32 placings of 3 pairs of endings, and has a work of separation of 2.17 J/m² for this one, against its own bare slabs", "CaPtO₃ ends, before relaxing and in one cell of its face, in Ca, O₂ at 1.2 Å, O at 1.7 Å, Pt₂ at 2.5 Å (the cut goes through a plane of Ca₂, and leaves it partly filled, with Ca)", "LaCuOSe ends, before relaxing and in one cell of its face, in LaCuOSe, LaCuOSe at 2.0 Å"], "other_endings": ["with CaPtO₃ ending in O, Pt at 1.3 Å, O at 2.1 Å, O at 2.5 Å (the cut goes through a plane of O₂, and leaves it partly filled, with O), the search's own cells rank 0.18 J/m² behind in the same DFT, and that pair was taken no further", "with CaPtO₃ ending in Ca, O₂ at 1.2 Å, O at 1.6 Å, Pt₂ at 2.5 Å (the cut goes through a plane of Ca₂, and leaves it partly filled, with Ca), the search's own cells rank 0.56 J/m² behind in the same DFT, and that pair was taken no further"], "bonding": "shortest distance across 2.23 Å (O–Ca, the film's atom first); contacts within 1.17 times their covalent radii and 0.7 Å of both atoms' shortest: O–Ca 2.9 per nm² at 2.23–2.29 Å, La–O 7.2 per nm² at 2.38–2.86 Å, Se–Ca 2.9 per nm² at 2.94–2.98 Å, La–Pt 2.9 per nm² at 3.04 Å, Cu–Ca 1.4 per nm² at 3.10 Å", "structure": {"cell_A": [[3.142, 7.357, 0.0], [-9.426, 0.0, 0.0], [0.0, 0.0, 56.0]], "symbols": "Ca O O O Pt Pt O O O Ca Ca O O O Pt Pt O O O Ca Ca O O O Pt Pt O O O Ca Ca O O O Pt Pt O O O Ca Ca O O O Pt Pt O O O Ca Ca O O O Pt Pt O O O Ca Ca O O O Pt Pt O O O Ca Ca O O O Pt Pt O O O Ca Ca O O O Pt Pt O O O Ca Ca O O O Pt Pt O O O Ca Ca O O O Pt Pt O O O Ca Ca O O O Pt Pt O O O Ca Ca O O O Pt Pt O O O Ca Ca O O O Pt Pt O O O Ca Ca O O O Pt Pt O O O Ca La Cu O Se La Cu O Se La Cu O Se La Cu O Se La Cu O Se La Cu O Se La Cu O Se La Cu O Se La Cu O Se La Cu O Se La Cu O Se La Cu O Se La Cu O Se La Cu O Se La Cu O Se La Cu O Se La Cu O Se La Cu O Se", "substrate_atoms": 150, "positions_from_the_learned_potential_A": [[-4.72, 1.84, 6.86], [-4.71, 7.08, 7.69], [-4.71, 3.95, 7.69], [-6.29, 1.84, 8.25], [-6.28, 3.73, 8.97], [-3.14, 7.31, 8.97], [-6.28, 5.52, 9.78], [-4.71, 0.29, 10.26], [-4.71, 3.39, 10.25], [-3.14, 1.84, 11.41], [-4.71, 5.52, 11.46], [-6.28, 7.01, 12.63], [-6.28, 4.03, 12.63], [-4.71, 1.84, 13.08], [-4.71, 3.68, 13.9], [-4.71, 0.0, 13.9], [-4.71, 5.52, 14.72], [-6.28, 0.35, 15.17], [-6.28, 3.33, 15.17], [-4.71, 1.84, 16.35], [-6.28, 5.52, 16.38], [-4.71, 7.01, 17.56], [-4.71, 4.03, 17.56], [-6.28, 1.84, 18.01], [-6.28, 3.68, 18.83], [-6.28, 0.0, 18.83], [-6.28, 5.52, 19.64], [-4.71, 0.35, 20.1], [-4.71, 3.33, 20.1], [-3.14, 1.84, 21.28], [-4.71, 5.52, 21.3], [-6.28, 7.01, 22.48], [-6.28, 4.03, 22.48], [-4.71, 1.84, 22.93], [-4.71, 3.68, 23.75], [-4.71, 0.0, 23.75], [-4.71, 5.52, 24.57], [-3.14, 0.35, 25.02], [-3.14, 3.33, 25.02], [-4.7, 1.83, 26.18], [-6.29, 5.54, 26.19], [-4.74, 7.04, 27.4], [-4.66, 4.01, 27.37], [-3.15, 1.82, 27.89], [-6.28, 3.71, 28.58], [-3.15, 7.34, 28.63], [-6.35, 5.51, 29.45], [-4.74, 0.28, 29.96], [-4.77, 3.4, 29.89], [-4.79, 5.58, 31.0], [-1.58, 1.84, 6.86], [-1.57, 7.08, 7.69], [-1.57, 3.95, 7.69], [-3.15, 1.84, 8.25], [-3.14, 3.73, 8.97], [0.0, 7.31, 8.97], [-3.14, 5.52, 9.78], [-1.57, 0.29, 10.26], [-1.57, 3.39, 10.25], [-0.0, 1.84, 11.41], [-1.57, 5.52, 11.46], [-3.14, 7.01, 12.63], [-3.14, 4.03, 12.63], [-1.57, 1.84, 13.08], [-1.57, 3.68, 13.9], [-1.57, 0.0, 13.9], [-1.57, 5.52, 14.72], [-3.14, 0.35, 15.17], [-3.14, 3.33, 15.17], [-1.57, 1.84, 16.35], [-3.14, 5.52, 16.38], [-1.57, 7.01, 17.56], [-1.57, 4.03, 17.56], [-3.14, 1.84, 18.01], [-3.14, 3.68, 18.83], [-3.14, 0.0, 18.83], [-3.14, 5.52, 19.64], [-1.57, 0.35, 20.1], [-1.57, 3.33, 20.1], [-0.0, 1.84, 21.28], [-1.57, 5.52, 21.3], [-3.14, 7.01, 22.48], [-3.14, 4.03, 22.48], [-1.57, 1.84, 22.93], [-1.57, 3.68, 23.75], [-1.57, 0.0, 23.75], [-1.57, 5.52, 24.57], [-0.0, 0.35, 25.02], [-0.0, 3.33, 25.02], [-1.57, 1.84, 26.21], [-3.14, 5.49, 26.2], [-1.55, 7.02, 27.42], [-1.57, 3.98, 27.46], [-0.0, 1.85, 27.88], [-3.13, 3.63, 28.7], [-3.14, 0.02, 28.74], [-3.19, 5.51, 29.45], [-1.58, 0.29, 30.05], [-1.54, 3.32, 30.03], [-1.63, 5.46, 30.92], [-7.86, 1.84, 6.86], [1.57, 7.08, 7.69], [1.57, 3.95, 7.69], [-0.01, 1.84, 8.25], [0.0, 3.73, 8.97], [-6.28, 7.31, 8.97], [0.0, 5.52, 9.78], [-7.85, 0.29, 10.26], [-7.85, 3.39, 10.25], [-6.28, 1.84, 11.41], [1.57, 5.52, 11.46], [0.0, 7.01, 12.63], [0.0, 4.03, 12.63], [-7.86, 1.84, 13.08], [1.57, 3.68, 13.9], [-7.86, 0.0, 13.9], [1.57, 5.52, 14.72], [-0.0, 0.35, 15.17], [-0.0, 3.33, 15.17], [-7.86, 1.84, 16.35], [0.0, 5.52, 16.38], [1.57, 7.01, 17.56], [1.57, 4.03, 17.56], [-0.0, 1.84, 18.01], [-0.0, 3.68, 18.83], [0.0, 0.0, 18.83], [-0.0, 5.52, 19.64], [-7.86, 0.35, 20.1], [-7.86, 3.33, 20.1], [-6.28, 1.84, 21.28], [1.57, 5.52, 21.3], [-0.0, 7.01, 22.48], [-0.0, 4.03, 22.48], [-7.86, 1.84, 22.93], [1.57, 3.68, 23.75], [-7.86, 0.0, 23.75], [1.57, 5.52, 24.57], [-6.28, 0.35, 25.02], [-6.28, 3.33, 25.02], [-7.87, 1.85, 26.18], [0.0, 5.52, 26.22], [1.56, 7.04, 27.46], [1.54, 4.02, 27.36], [-6.28, 1.84, 27.82], [0.0, 3.66, 28.7], [-0.03, 0.03, 28.71], [0.04, 5.51, 29.55], [-7.86, 0.34, 29.95], [-7.8, 3.37, 29.87], [1.6, 5.36, 31.13], [-0.86, 1.51, 48.87], [-2.92, 4.71, 48.52], [0.88, 2.94, 49.05], [-3.11, 6.97, 49.14], [-7.12, 2.32, 47.17], [-3.63, 2.81, 46.91], [-9.01, 0.96, 47.08], [-1.37, 3.97, 46.84], [-0.63, 1.41, 44.93], [-2.72, 4.73, 44.9], [-8.14, 2.76, 45.01], [-3.27, 7.14, 44.93], [-7.03, 2.28, 42.93], [-3.48, 2.72, 42.93], [-8.96, 0.93, 42.93], [-1.35, 3.97, 42.93], [-0.65, 1.41, 40.89], [-2.63, 4.66, 40.89], [-8.15, 2.76, 40.89], [-3.19, 7.09, 40.89], [-7.03, 2.28, 38.85], [-3.48, 2.72, 38.85], [-8.96, 0.93, 38.85], [-1.35, 3.97, 38.85], [-0.65, 1.43, 36.82], [-2.64, 4.64, 36.77], [-8.17, 2.76, 36.85], [-3.19, 7.07, 36.83], [-7.3, 2.42, 34.66], [-3.18, 2.63, 35.15], [0.3, 1.02, 34.65], [-1.11, 3.89, 34.76], [-0.53, 1.39, 32.11], [-2.94, 4.74, 33.65], [-8.06, 2.51, 32.41], [-3.07, 6.99, 33.01], [0.71, 5.19, 48.87], [-4.49, 1.03, 48.52], [2.45, 6.61, 49.05], [-4.68, 3.29, 49.14], [-5.55, 6.0, 47.17], [-2.06, 6.49, 46.91], [-7.44, 4.63, 47.08], [-2.94, 0.29, 46.84], [0.94, 5.09, 44.93], [-4.29, 1.05, 44.9], [-6.57, 6.44, 45.01], [-4.84, 3.46, 44.93], [-5.46, 5.96, 42.93], [-1.91, 6.4, 42.93], [-7.38, 4.61, 42.93], [-2.92, 0.29, 42.93], [0.92, 5.09, 40.89], [-4.2, 0.98, 40.89], [-6.58, 6.44, 40.89], [-4.76, 3.41, 40.89], [-5.46, 5.96, 38.85], [-1.91, 6.4, 38.85], [-7.38, 4.61, 38.85], [-2.92, 0.29, 38.85], [0.93, 5.11, 36.82], [-4.21, 0.94, 36.79], [-6.57, 6.48, 36.85], [-4.76, 3.38, 36.87], [-5.74, 6.09, 34.64], [-1.58, 6.32, 35.12], [1.98, 4.65, 34.85], [-2.69, 0.22, 34.73], [-6.29, 1.88, 30.95], [-4.45, 1.11, 33.54], [-6.38, 6.54, 32.37], [-4.72, 3.39, 33.05]], "relaxed_positions_A": [[-4.72, 1.84, 6.86], [-4.71, 7.08, 7.69], [-4.71, 3.95, 7.69], [-6.29, 1.84, 8.25], [-6.28, 3.73, 8.97], [-3.14, 7.31, 8.97], [-6.28, 5.52, 9.78], [-4.71, 0.29, 10.26], [-4.71, 3.39, 10.25], [-3.14, 1.84, 11.41], [-4.71, 5.52, 11.46], [-6.28, 7.01, 12.63], [-6.28, 4.03, 12.63], [-4.71, 1.84, 13.08], [-4.71, 3.68, 13.9], [-4.71, 0.0, 13.9], [-4.71, 5.52, 14.72], [-6.28, 0.35, 15.17], [-6.28, 3.33, 15.17], [-4.71, 1.84, 16.35], [-6.28, 5.52, 16.38], [-4.71, 7.01, 17.56], [-4.71, 4.03, 17.56], [-6.28, 1.84, 18.01], [-6.28, 3.68, 18.83], [-6.28, 0.0, 18.83], [-6.28, 5.52, 19.64], [-4.71, 0.35, 20.1], [-4.71, 3.33, 20.1], [-3.14, 1.84, 21.28], [-4.71, 5.52, 21.3], [-6.28, 7.01, 22.48], [-6.28, 4.03, 22.48], [-4.71, 1.84, 22.93], [-4.71, 3.68, 23.75], [-4.71, 0.0, 23.75], [-4.71, 5.52, 24.57], [-3.14, 0.35, 25.02], [-3.14, 3.33, 25.02], [-4.7, 1.83, 26.18], [-6.29, 5.54, 26.2], [-4.74, 7.04, 27.38], [-4.67, 4.02, 27.35], [-3.15, 1.83, 27.87], [-6.29, 3.72, 28.57], [-3.15, 7.35, 28.62], [-6.33, 5.52, 29.43], [-4.75, 0.29, 29.93], [-4.78, 3.39, 29.87], [-4.78, 5.61, 31.02], [-1.58, 1.84, 6.86], [-1.57, 7.08, 7.69], [-1.57, 3.95, 7.69], [-3.15, 1.84, 8.25], [-3.14, 3.73, 8.97], [0.0, 7.31, 8.97], [-3.14, 5.52, 9.78], [-1.57, 0.29, 10.26], [-1.57, 3.39, 10.25], [0.0, 1.84, 11.41], [-1.57, 5.52, 11.46], [-3.14, 7.01, 12.63], [-3.14, 4.03, 12.63], [-1.57, 1.84, 13.08], [-1.57, 3.68, 13.9], [-1.57, 0.0, 13.9], [-1.57, 5.52, 14.72], [-3.14, 0.35, 15.17], [-3.14, 3.33, 15.17], [-1.57, 1.84, 16.35], [-3.14, 5.52, 16.38], [-1.57, 7.01, 17.56], [-1.57, 4.03, 17.56], [-3.14, 1.84, 18.01], [-3.14, 3.68, 18.83], [-3.14, 0.0, 18.83], [-3.14, 5.52, 19.64], [-1.57, 0.35, 20.1], [-1.57, 3.33, 20.1], [0.0, 1.84, 21.28], [-1.57, 5.52, 21.3], [-3.14, 7.01, 22.48], [-3.14, 4.03, 22.48], [-1.57, 1.84, 22.93], [-1.57, 3.68, 23.75], [-1.57, 0.0, 23.75], [-1.57, 5.52, 24.57], [0.0, 0.35, 25.02], [0.0, 3.33, 25.02], [-1.58, 1.84, 26.2], [-3.14, 5.5, 26.21], [-1.56, 7.01, 27.4], [-1.58, 4.0, 27.44], [-0.0, 1.85, 27.86], [-3.14, 3.64, 28.68], [-3.13, 0.02, 28.72], [-3.19, 5.51, 29.43], [-1.57, 0.3, 30.01], [-1.55, 3.34, 29.98], [-1.62, 5.46, 30.91], [-7.86, 1.84, 6.86], [1.57, 7.08, 7.69], [1.57, 3.95, 7.69], [-0.01, 1.84, 8.25], [0.0, 3.73, 8.97], [-6.28, 7.31, 8.97], [0.0, 5.52, 9.78], [-7.85, 0.29, 10.26], [-7.85, 3.39, 10.25], [-6.28, 1.84, 11.41], [1.57, 5.52, 11.46], [0.0, 7.01, 12.63], [0.0, 4.03, 12.63], [-7.86, 1.84, 13.08], [1.57, 3.68, 13.9], [-7.86, 0.0, 13.9], [1.57, 5.52, 14.72], [0.0, 0.35, 15.17], [0.0, 3.33, 15.17], [-7.86, 1.84, 16.35], [0.0, 5.52, 16.38], [1.57, 7.01, 17.56], [1.57, 4.03, 17.56], [0.0, 1.84, 18.01], [0.0, 3.68, 18.83], [0.0, 0.0, 18.83], [0.0, 5.52, 19.64], [-7.86, 0.35, 20.1], [-7.86, 3.33, 20.1], [-6.28, 1.84, 21.28], [1.57, 5.52, 21.3], [0.0, 7.01, 22.48], [0.0, 4.03, 22.48], [-7.86, 1.84, 22.93], [1.57, 3.68, 23.75], [-7.86, 0.0, 23.75], [1.57, 5.52, 24.57], [-6.28, 0.35, 25.02], [-6.28, 3.33, 25.02], [-7.87, 1.85, 26.18], [-0.0, 5.52, 26.23], [1.56, 7.04, 27.45], [1.53, 4.03, 27.34], [-6.28, 1.84, 27.81], [-0.01, 3.67, 28.68], [-0.03, 0.03, 28.69], [0.04, 5.52, 29.51], [-7.85, 0.34, 29.91], [-7.81, 3.37, 29.85], [1.61, 5.4, 31.11], [-0.84, 1.48, 48.92], [-2.89, 4.68, 48.57], [0.9, 2.9, 49.1], [-3.09, 6.94, 49.19], [-7.1, 2.29, 47.22], [-3.61, 2.78, 46.96], [-8.98, 0.93, 47.13], [-1.35, 3.93, 46.89], [-0.61, 1.38, 44.98], [-2.7, 4.69, 44.95], [-8.12, 2.73, 45.06], [-3.25, 7.11, 44.98], [-7.01, 2.25, 42.98], [-3.46, 2.69, 42.98], [-8.93, 0.9, 42.98], [-1.32, 3.94, 42.98], [-0.63, 1.38, 40.94], [-2.61, 4.63, 40.94], [-8.13, 2.73, 40.94], [-3.17, 7.06, 40.94], [-7.01, 2.25, 38.9], [-3.46, 2.69, 38.9], [-8.93, 0.9, 38.9], [-1.32, 3.94, 38.9], [-0.63, 1.41, 36.87], [-2.61, 4.61, 36.82], [-8.15, 2.72, 36.87], [-3.2, 7.05, 36.87], [-7.18, 2.36, 34.74], [-3.21, 2.64, 35.17], [0.36, 0.97, 34.66], [-1.09, 3.86, 34.8], [-0.56, 1.39, 32.45], [-2.86, 4.71, 33.65], [-8.05, 2.48, 32.47], [-3.02, 6.97, 33.0], [0.74, 5.16, 48.92], [-4.46, 1.0, 48.57], [2.47, 6.58, 49.1], [-4.66, 3.26, 49.19], [-5.53, 5.97, 47.22], [-2.04, 6.46, 46.96], [-7.41, 4.6, 47.13], [-2.92, 0.26, 46.89], [0.96, 5.06, 44.98], [-4.27, 1.02, 44.95], [-6.54, 6.41, 45.06], [-4.82, 3.43, 44.98], [-5.44, 5.93, 42.98], [-1.89, 6.37, 42.98], [-7.36, 4.58, 42.98], [-2.9, 0.26, 42.98], [0.94, 5.05, 40.94], [-4.18, 0.95, 40.94], [-6.56, 6.41, 40.94], [-4.74, 3.38, 40.94], [-5.44, 5.93, 38.9], [-1.89, 6.37, 38.9], [-7.36, 4.58, 38.9], [-2.9, 0.26, 38.9], [0.96, 5.08, 36.86], [-4.2, 0.95, 36.86], [-6.55, 6.45, 36.86], [-4.75, 3.38, 36.9], [-5.65, 6.01, 34.71], [-1.65, 6.34, 35.16], [2.07, 4.59, 34.88], [-2.7, 0.19, 34.8], [-6.35, 1.89, 30.99], [-4.39, 1.07, 33.53], [-6.37, 6.52, 32.39], [-4.59, 3.34, 32.98]], "largest_force_eV_per_A": 0.025}, "notes_on_the_results": {"warnings": ["The slab of CaPtO₃ carries a field, by which its levels are put 0.58 eV lower at the interface than in its middle. The values are less sure for that.", "Alone, the slab of CaPtO₃ has states deep in its gap, as a face that isn't fully reconstructed does. Its bare levels, the dipole and the work may therefore be far from a real surface's, and so may the line-up where the crystals hardly bond.", "The slab of LaCuOSe carries a field, by which its levels are put 0.14 eV higher at the interface than in its middle. The values are less sure for that.", "The joined cell has next to no gap in r²SCAN, so the offsets depend on how the states there are filled.", "The joined cell has rearranged, moving an atom of La in LaCuOSe by 4.2 Å, and another search could end elsewhere.", "The crystals have begun to react or mix, and the values include that. These atoms have lost at least half of their shortest bonds to their own crystal, and are bonded to the other: 1 La of LaCuOSe (from O to O).", "Alone, the slab of CaPtO₃ has rearranged, moving an atom of Ca by 4.0 Å. Its bare levels are that slab's, and the work is measured against it.", "The method joins the film to the table's slab again only where under 0.5 J/m² of work is left, so this joined cell is the search's own, and may not be the lowest. A lower one would have a higher work, and could have another line-up and dipole.", "The comparison with measurements had each search's own bare slabs and joined cell, so it doesn't test a work that is found this way."]}, "run_times": ["structure search with the learned potential PET-MAD and D3 (222 atoms): 628 s on 16 vCPUs (Intel Xeon).", "r²SCAN+rVV10 potentials and edges of a bulk crystal in our DFT code, 2 runs (8 to 10 atoms): 5 s each on 16 vCPUs (AMD EPYC).", "HSE06 band edges of a bulk crystal in our DFT code, 2 runs (8 to 10 atoms): 6 to 14 s each on 16 vCPUs (AMD EPYC, Intel Xeon).", "r²SCAN+rVV10 relaxation of a slab in our DFT code (222 atoms): 5,396 s on 16 vCPUs (Intel Xeon).", "r²SCAN+rVV10 relaxation of a slab in our DFT code, 8 runs (72 to 222 atoms): 77 to 3,810 s each on 16 vCPUs (Intel Xeon).", "r²SCAN+rVV10 single point of a slab in our DFT code (222 atoms): 3,067 s on 60 vCPUs (Intel Xeon).", "r²SCAN+rVV10 single point of a slab in our DFT code, 3 runs (72 to 150 atoms): 187 to 612 s each on 16 vCPUs (Intel Xeon).", "r²SCAN+rVV10 single point of a slab in our DFT code, 2 runs (222 atoms): 529 to 645 s each on 60 vCPUs (Intel Xeon).", "r²SCAN+rVV10 single point of a slab in our DFT code (150 atoms): 1,865 s on 16 vCPUs (Intel Xeon).", "r²SCAN+rVV10 single point of the table's slab in our DFT code (150 atoms): 210 s on 16 vCPUs (AMD EPYC).", "HSE06 band edges of CaPtO₃, at listed points and over the zone, in our DFT code (10 atoms): 29 s on 16 vCPUs (Intel Xeon).", "HSE06 band edges of LaCuOSe, at listed points and over the zone, in our DFT code (8 atoms): 10 s on 16 vCPUs (AMD EPYC)."]}